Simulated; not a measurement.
{"formula": "CaNb2S4", "space_group": "Pbcm", "property": "band gap", "method": {"name": "HSE06, without phonons or spin–orbit coupling, but for the values that name the coupling", "program": "dft", "known_error": "In our tests on 150 semiconductors to which it gave 1 to 4 eV, HSE06 missed the measured gap by 0.3 eV on average, and was up to about 1 eV too narrow in ionic ones."}, "notes": ["HSE06's band edges were sought on its k-mesh, at points where the ground state's bands lie at or near their edges, and where its own levels pointed to a narrower gap. So a place that symmetry doesn't fix is usually taken from those bands, and is only rough.", "Coordinates of k are in the reciprocal axes of the conventional cell."], "structure": {"cell": {"a": 5.851, "b": 14.197, "c": 6.751}, "sites": [["Ca", "4d", 0.1826, 0.0025, 0.25], ["Nb", "4c", 0.3366, 0.25, 0], ["Nb", "4d", 0.1689, 0.7499, 0.25], ["S", "4d", 0.4949, 0.6401, 0.25], ["S", "4d", 0.5025, 0.8601, 0.25], ["S", "8e", 0.0002, 0.1397, 0.5006]], "relaxed_in": "r²SCAN", "starting_structure": "a guess, made by putting other elements into another crystal's structure, and relaxing or resizing it with learned potentials"}, "values": {"band_gap_eV": 1.11, "gap_type": "indirect", "valence_top_at": "Γ", "conduction_bottom_at": "near k = (0, 0, 0.43)", "least_direct_gap_eV": 1.5, "least_direct_gap_at": "near k = (0, 0, 0.15)", "band_gap_with_spin_orbit_eV": 1.11}, "ground_state": {"method": "r²SCAN", "program": "dft", "energy_above_hull_meV_per_atom": 0, "band_gap_eV": 0.76, "magnetic_order": "none"}, "notes_on_the_results": {"notes": ["Spin–orbit coupling doesn't change the gap in r²SCAN on this structure, and so is taken not to change HSE06's."]}, "run_times": {"this_property": ["HSE06 single point with band energies (28 atoms, 24 k-points, bands at 7 k-points): 55 s on 32 vCPUs (AMD EPYC).", "HSE06 single point (28 atoms, 24 k-points): 1.9 min on 32 vCPUs (AMD EPYC).", "r²SCAN+SOC single point with band energies (28 atoms, 24 k-points, with a search for the band edges over many further k-points): 50 s on 16 vCPUs (AMD EPYC).", "Together these used 1.7 vCPU-hours.", "Of these, the runs added for a study of the band edges with spin–orbit coupling (methods run: r²SCAN+SOC) used 13 vCPU-minutes.", "A calculation may also rest on runs that weren't added for it."]}}